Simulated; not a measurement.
{"formula": "SrInTaO5", "space_group": "C2/c", "property": "orbital make-up of the electronic states", "method": {"name": "r²SCAN, with Löwdin's projections of the states", "program": "our DFT code", "known_error": "In our tests on 61 crystals, our DFT code and VASP agreed within 0.05 eV on a centre and 1 point on a share nine times in ten, but another choice of orbitals often changes a share by 10 to 60% of itself, and typically moves a centre by 0.1 eV, or by 0.3 for an early metal's d and 0.7 for a metal's p."}, "notes": ["Our DFT code projects the states on free atoms' orbitals, made orthogonal by Löwdin's method, and our own script averages over energy, so counts and shares are approximate.", "A shell's centre is the mean energy of the middle 80% of its filled states, over all its element's atoms, and its marks are the means around their 10% and 90% points. Its count includes its share of the bonds, so a formally empty shell has one too.", "What a shell has below the lowest energy that is counted, as in the 2s bands of N, O and F, is left out, so its count can be short.", "Energies are from the valence-band top, and states are counted down to −12 eV, or −17 for In 5s. A shell may have gaps between its marks, so its centre is a mean and needn't be a level. Weight in a distant band can pull a mark far out, and the centre too.", "The shares of the highest filled and the lowest empty state are means over any states that are degenerate with them. Those within 0.3 eV can differ, since a flatter band nearby can outweigh that state.", "The empty d shell of Sr is projected on for the shares, and not for the counts.", "The d shell of Sr is wide enough to take in part of the neighbours' states, so its weight in the filled states can be too high.", "These states are calculated without spin–orbit coupling, which would split In 5p and Ta 5d.", "The remaining notes are on the crystal's structure and ground state.", "In a wide-gap oxide of Ti, V, Nb, Ta, Mo or W, the gap in r²SCAN is typically 0 to 15% below the measured edge of absorption, by our tests."], "caution": "Some of these results are doubtful; see the notes after them.", "structure": {"cell": {"a": 7.091, "b": 9.601, "c": 7.678, "beta": 113.99}, "sites": [["Sr", "4e", 0, 0.3234, 0.25], ["In", "4e", 0, 0.6885, 0.25], ["Ta", "4a", 0, 0, 0], ["O", "4e", 0, 0.0516, 0.25], ["O", "8f", 0.0956, 0.196, 0.5801], ["O", "8f", 0.2068, 0.4515, 0.9198]], "relaxed_in": "r²SCAN", "starting_structure": "a guess, made by putting other elements into a known structure and scaling its cell"}, "values": {"filled_shells": {"In 5s": {"electrons_per_atom": 0.5, "centre_eV": -4.91, "lower_mark_eV": -5.5, "upper_mark_eV": -2.5}, "In 5p": {"electrons_per_atom": 0.7, "centre_eV": -2.95, "lower_mark_eV": -4.1, "upper_mark_eV": -1.2}, "Ta 5d": {"electrons_per_atom": 2.3, "centre_eV": -3.47, "lower_mark_eV": -5.0, "upper_mark_eV": -2.0}, "O 2p": {"electrons_per_atom": 5.0, "centre_eV": -2.01, "lower_mark_eV": -4.2, "upper_mark_eV": -0.6}}, "shares_within_0.3_eV_of_the_valence_band_top_percent": {"O 2p": 95, "Sr 4d": 1, "In 5p": 1, "Ta 5d": 1, "the rest": 2}, "shares_within_0.3_eV_of_the_conduction_band_bottom_percent": {"In 5s": 30, "Ta 5d": 13, "O 2p": 12, "Sr 4d": 4, "In 5p": 2, "the rest": 40}, "shares_of_the_highest_filled_state_percent": {"O 2p": 97, "Sr 4d": 1, "Ta 5d": 1, "the rest": 2}, "shares_of_the_lowest_empty_state_percent": {"In 5s": 29, "Ta 5d": 12, "O 2p": 9, "Sr 4d": 4, "the rest": 46}}, "ground_state": {"method": "r²SCAN", "program": "our DFT code", "energy_above_hull_meV_per_atom": 105, "magnetic_order": "none"}, "notes_on_the_results": {"notes": ["The rest of the states lies in shells that aren't named, such as most elements' outer s, or in no orbital, as between the atoms. At the conduction-band bottom it is so large that the named shells are a poor description. Most metals' empty p shells aren't projected on, so their neighbours' counts and shares take in part of that weight."]}, "run_times": {"this_property": ["Our DFT code, r²SCAN single point with density of states, 2 runs (16 atoms, 100 k-points, 968-point k-mesh for the density of states): 31 to 38 s each on 16 vCPUs (AMD EPYC).", "Of these, the runs added for the analysis of the shells (methods run: r²SCAN) used 8.3 vCPU-minutes.", "Of these, the runs added for the analysis of the band edges (methods run: r²SCAN) used 10 vCPU-minutes.", "A calculation may also rest on runs that weren't added for it."]}}